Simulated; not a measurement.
{"material": "I-42d CuInS₂(103) on Pnma Cs₂S(100)", "family": "junctions of semiconductors and insulators", "design": {"substrate": "Cs2S", "film": "CuInS2", "fit": 1}, "method": "One abrupt interface between two stoichiometric slabs in vacuum, at 0 K, with the film strained to the substrate. Indices are on the axes of each space group's standard setting. Each crystal was relaxed beforehand in r²SCAN+rVV10 in VASP. The learned potential PET-MAD ranked its faces and endings, and with D3 chose the arrangement, and but for magnetic metals and some other magnets set the film's thinning and inner displacements and each slab's far face, which DFT holds as they are. r²SCAN+rVV10 in our DFT code (PAW, 480 eV, dipole correction) relaxed up to 6 Å on each side of the interface, and the same atoms of each slab alone, for up to three pairs of endings. The values are those of the pair with the highest work of separation less the cost of its two cuts, which is the potential's less what the bare slabs gain in DFT. Band edges are those of the unstrained bulk crystals in HSE06, plus any spin–orbit shift from r²SCAN in VASP, lined up by the atoms' potentials in each slab's middle, and followed to the interface along any field there.", "check_against_measurements": {"summary": "The valence offsets were compared with published measurements on 103 pairs, whatever face was measured, and the conduction offsets on 40, many of them derived from measured gaps. They were 0.91 and 0.93 eV off (root mean square). Half of the valence offsets were within 0.38 eV, but 19 missed by over 1 eV, and the worst by 3.9 eV. Sorted afterwards, those with a face that is said to be made neutral by a partly filled plane, or with a warning of a field, did no better than predicting no change, and those with a gap of over 6 eV were about 1.2 eV off. The work and the dipole are unchecked. About a fifth of the library was added after this comparison: most of its magnets, ordered alloys and semimetals, every crystal of over 24 atoms, and those with Pr, Nd or a noble gas.", "properties": {"valence offset": {"bar": "missed, with a mean error in a change of 0.92 eV, against a bar of 0.35 and 1.76 for predicting no change", "least_change_taken_as_resolved": "0.95 eV"}, "conduction offset": {"bar": "missed, with a mean error in a change of 0.70 eV, against a bar of 0.35 and 1.42 for predicting no change", "least_change_taken_as_resolved": "0.95 eV"}}}, "known_limit": "Our DFT code often warns that a k-mesh, which is shifted off Γ, lacks the crystal's symmetry. For 107 bulk crystals with that warning, the HSE06 gaps were within 0.1 eV of VASP's. Its effect on the slabs is untested.", "warnings": ["Nothing tests how far the two crystals would react in time, or whether this interface could be grown. Other faces, endings or oxygen contents can give very different values."], "caution": "Some of these results are doubtful; see the notes after them.", "substrate": {"formula": "Cs2S", "space_group": "Pnma", "lattice_lengths_A": [8.469, 5.354, 10.415], "face": "(100)", "cells_in_the_ending": 1, "outer_planes_before_relaxing": "Cs, Cs at 1.0 Å, S₂ at 1.9 Å, Cs at 2.8 Å", "on_the_relaxed_bare_face": "each element's outermost atom lies at a depth of 0.0 Å for Cs and 1.3 Å for S", "hse06_gap_eV": 3.22, "r2scan_rvv10_gap_without_spin_orbit_coupling_eV": 2.75, "spin_orbit_coupling_included": true, "bare_ionisation_energy_eV": 2.93, "bare_electron_affinity_eV": -0.29}, "film": {"formula": "CuInS2", "space_group": "I-42d", "lattice_lengths_A": [5.497, 5.497, 11.102], "face": "(103)", "cells_in_the_ending": 1, "outer_planes_before_relaxing": "InS, S at 0.7 Å, InS at 1.2 Å, Cu at 1.8 Å", "on_the_relaxed_bare_face": "each element's outermost atom lies at a depth of 0.0 Å for S, 1.0 Å for In and 2.0 Å for Cu", "note": "The lattice lengths are the unstrained crystal's, and the bare levels the strained film's.", "hse06_gap_eV": 1.19, "r2scan_rvv10_gap_without_spin_orbit_coupling_eV": 0.36, "spin_orbit_coupling_included": true, "bare_ionisation_energy_eV": 6.21, "bare_electron_affinity_eV": 5.03}, "fit": "2 cells of CuInS₂(103) on 2 of Cs₂S(100), with [010] along [010], in 111.5 Å² and 188 atoms; the film is strained by +4.8% and −2.6% in the plane and −0.2% along its normal", "values": {"valence_offset_eV": 0.02, "conduction_offset_eV": -2.01, "work_of_separation_J_per_m2": 0.79, "shortest_distance_across_A": 2.44, "interface_dipole_eV": 3.31, "alignment": "between types I and II, as the two valence edges are nearly level"}, "standard_errors": {}, "definitions": {"valence_offset_eV": "The film's valence edge less the substrate's.", "conduction_offset_eV": "The film's conduction edge less the substrate's.", "work_of_separation_J_per_m2": "The energy to part the interface into two relaxed slabs, with the film still strained.", "shortest_distance_across_A": "The shortest distance between an atom of the substrate and one of the film.", "interface_dipole_eV": "How far joining raises the film's levels against the substrate's, from where a common vacuum level puts them."}, "search": ["the learned potential PET-MAD, with D3's dispersion, relaxed 64 placings of 4 pairs of endings, and has a work of separation of 0.81 J/m² for this one", "Cs₂S ends, before relaxing and in one cell of its face, in Cs, Cs at 1.0 Å, S₂ at 1.9 Å, Cs at 2.8 Å", "CuInS₂ ends, before relaxing and in one cell of its face, in InS, S at 0.7 Å, InS at 1.2 Å, Cu at 1.8 Å"], "other_endings": ["in the same DFT with CuInS₂ ending in Cu, S at 0.4 Å, Cu at 0.8 Å, InS at 1.4 Å, which ranks 0.31 J/m² behind: valence offset −0.75 eV, conduction offset −2.78 eV, dipole +2.26 eV and work of separation 0.48 J/m², with a bare ionisation energy of 5.94 eV for CuInS₂ and Cu–S nearest across (its joined cell's furthest atom, of Cu, moved 2.76 Å; less sure, for charge in r²SCAN's own bands, a rearranged joined cell and the start of a reaction or of mixing)", "in the same DFT with Cs₂S ending in Cs, Cs at 1.5 Å, S₂ at 2.3 Å, which ranks 0.42 J/m² behind: valence offset −0.53 eV, conduction offset −2.56 eV, dipole +3.31 eV and work of separation 0.39 J/m², with a bare ionisation energy of 2.37 eV for Cs₂S and S–Cs nearest across (its joined cell's furthest atom, of Cs, moved 1.72 Å; less sure, for next to no gap in the joined cell, states deep in a bare slab's gap and a rearranged joined cell)"], "bonding": "shortest distance across 2.44 Å (In–S, the film's atom first); contacts within 1.17 times their covalent radii and 0.7 Å of both atoms' shortest: In–S 1.8 per nm² at 2.44–2.46 Å, S–Cs 9.0 per nm² at 3.25–3.53 Å, Cu–Cs 0.9 per nm² at 3.92 Å, In–Cs 0.9 per nm² at 4.08 Å", "structure": {"cell_A": [[5.354, 0.0, 0.0], [0.0, 20.83, 0.0], [0.0, 0.0, 60.48]], "symbols": "Cs Cs S S Cs Cs Cs Cs S S Cs Cs Cs Cs S S Cs Cs Cs Cs S S Cs Cs Cs Cs S S Cs Cs Cs Cs S S Cs Cs Cs Cs S S Cs Cs Cs Cs S S Cs Cs Cs Cs S S Cs Cs Cs Cs S S Cs Cs Cu S Cu S In S In S Cu S Cu S In S In S Cu S Cu S In S In S Cu S Cu S In S In S Cu S Cu S In S In S Cu S Cu S In S In S Cu S Cu S In S In S Cu S Cu S In S In S Cu S Cu S In S In S Cu S Cu S In S In S Cu S Cu S In S In S Cu S Cu S In S In S Cu S Cu S In S In S Cu S Cu S In S In S Cu S Cu S In S In S Cu S Cu S In S In S", "substrate_atoms": 60, "positions_from_the_learned_potential_A": [[1.35, 7.26, 7.48], [1.33, 1.04, 7.82], [1.34, 4.09, 9.14], [4.01, 9.22, 8.89], [4.02, 5.87, 10.02], [4.02, 1.85, 10.83], [1.34, 8.66, 11.38], [1.34, 4.43, 12.56], [1.34, 1.16, 13.29], [4.02, 6.37, 13.42], [4.02, 9.66, 14.21], [4.02, 3.38, 15.25], [1.34, 7.03, 15.69], [1.34, 0.76, 16.73], [1.34, 4.05, 17.52], [4.02, 9.26, 17.65], [4.02, 5.97, 18.45], [4.02, 1.82, 19.48], [1.34, 8.59, 19.92], [1.34, 4.45, 20.96], [1.34, 1.16, 21.76], [4.02, 6.37, 21.89], [3.93, 9.67, 22.82], [4.12, 3.35, 23.55], [1.31, 6.99, 24.22], [2.32, 0.69, 25.69], [1.42, 4.05, 25.53], [3.42, 9.19, 26.64], [3.81, 5.84, 27.09], [5.0, 2.34, 27.75], [1.35, 17.67, 7.48], [1.33, 11.46, 7.82], [1.34, 14.51, 9.14], [4.01, 19.64, 8.89], [4.02, 16.28, 10.02], [4.02, 12.26, 10.83], [1.34, 19.07, 11.38], [1.34, 14.85, 12.56], [1.34, 11.57, 13.29], [4.02, 16.78, 13.42], [4.02, 20.07, 14.21], [4.02, 13.8, 15.25], [1.34, 17.45, 15.69], [1.34, 11.17, 16.73], [1.34, 14.46, 17.52], [4.02, 19.67, 17.65], [4.02, 16.38, 18.45], [4.02, 12.24, 19.48], [1.34, 19.01, 19.92], [1.34, 14.86, 20.96], [1.34, 11.57, 21.76], [4.02, 16.78, 21.89], [4.1, 20.09, 22.69], [3.9, 13.75, 23.6], [1.31, 17.42, 24.12], [0.8, 11.06, 25.56], [1.2, 14.55, 25.54], [5.26, 19.58, 26.85], [4.12, 16.41, 27.02], [3.12, 12.9, 27.67], [1.36, 0.42, 52.29], [0.02, 12.3, 53.0], [4.44, 14.06, 51.91], [0.17, 15.97, 52.28], [4.42, 17.8, 51.28], [0.02, 20.11, 51.09], [3.94, 1.39, 50.97], [2.65, 13.88, 50.53], [1.17, 15.74, 50.24], [2.49, 17.71, 49.73], [1.44, 19.74, 49.25], [2.68, 0.81, 48.86], [4.02, 13.32, 48.55], [0.16, 15.31, 48.19], [4.03, 17.27, 47.79], [5.32, 19.4, 47.49], [4.04, 0.46, 47.02], [2.48, 12.89, 46.64], [1.36, 14.9, 46.24], [2.64, 16.79, 45.78], [1.35, 18.92, 45.48], [2.82, 0.08, 45.1], [4.03, 12.49, 44.72], [5.32, 14.62, 44.43], [4.04, 16.52, 43.96], [5.16, 18.53, 43.57], [4.04, 20.54, 43.18], [2.64, 12.01, 42.72], [1.35, 14.15, 42.42], [2.82, 16.14, 42.04], [1.35, 18.13, 41.66], [2.64, 20.26, 41.36], [1.36, 1.32, 40.9], [5.16, 13.75, 40.51], [4.04, 15.76, 40.11], [5.32, 17.65, 39.66], [4.03, 19.78, 39.36], [0.14, 0.94, 38.98], [1.35, 13.35, 38.6], [2.64, 15.48, 38.3], [1.36, 17.38, 37.84], [2.48, 19.39, 37.45], [1.36, 0.57, 37.05], [5.32, 12.87, 36.59], [4.03, 15.01, 36.3], [0.14, 16.99, 35.92], [4.03, 18.98, 35.54], [5.32, 0.29, 35.24], [1.36, 12.6, 34.77], [2.47, 14.58, 34.41], [1.34, 16.56, 33.93], [2.52, 18.52, 33.59], [1.17, 20.59, 33.11], [0.18, 12.08, 32.89], [4.07, 14.02, 32.56], [5.02, 16.34, 32.31], [3.64, 18.11, 31.61], [4.99, 19.99, 31.25], [3.45, 0.76, 30.97], [2.46, 13.8, 30.72], [1.72, 16.1, 31.06], [2.52, 17.84, 29.6], [0.96, 19.79, 29.05], [2.32, 0.95, 29.1], [4.03, 10.83, 52.29], [2.7, 1.89, 53.0], [1.77, 3.64, 51.91], [2.85, 5.55, 52.28], [1.74, 7.39, 51.28], [2.7, 9.69, 51.09], [1.26, 11.81, 50.97], [5.32, 3.47, 50.53], [3.85, 5.32, 50.24], [5.17, 7.29, 49.73], [4.11, 9.32, 49.25], [0.01, 11.23, 48.86], [1.34, 2.9, 48.55], [2.84, 4.89, 48.19], [1.35, 6.85, 47.79], [2.64, 8.98, 47.49], [1.36, 10.88, 47.02], [5.16, 2.47, 46.64], [4.04, 4.49, 46.24], [5.32, 6.38, 45.78], [4.03, 8.51, 45.48], [0.14, 10.5, 45.1], [1.35, 2.07, 44.72], [2.64, 4.21, 44.43], [1.36, 6.1, 43.96], [2.48, 8.11, 43.57], [1.36, 10.12, 43.18], [5.32, 1.6, 42.72], [4.03, 3.73, 42.42], [0.14, 5.72, 42.04], [4.03, 7.71, 41.66], [5.32, 9.84, 41.36], [4.04, 11.74, 40.9], [2.48, 3.33, 40.51], [1.36, 5.35, 40.11], [2.64, 7.23, 39.66], [1.35, 9.37, 39.36], [2.82, 11.36, 38.98], [4.03, 2.93, 38.6], [5.32, 5.07, 38.3], [4.04, 6.96, 37.84], [5.16, 8.97, 37.45], [4.04, 10.98, 37.05], [2.64, 2.46, 36.59], [1.35, 4.59, 36.3], [2.82, 6.58, 35.92], [1.35, 8.57, 35.54], [2.64, 10.7, 35.24], [4.04, 2.18, 34.77], [5.18, 4.17, 34.39], [4.1, 6.17, 33.96], [5.31, 8.12, 33.53], [3.93, 10.18, 33.15], [2.79, 1.69, 32.91], [1.44, 3.7, 32.5], [2.43, 6.03, 32.32], [1.24, 7.96, 31.6], [2.63, 9.76, 31.11], [1.28, 11.66, 30.93], [5.1, 3.57, 30.74], [4.51, 5.88, 31.08], [0.2, 7.45, 29.59], [4.19, 9.51, 28.98], [0.37, 11.38, 28.92]], "relaxed_positions_A": [[1.35, 7.26, 7.48], [1.33, 1.04, 7.82], [1.34, 4.09, 9.14], [4.01, 9.22, 8.89], [4.02, 5.87, 10.02], [4.02, 1.85, 10.83], [1.34, 8.66, 11.38], [1.34, 4.43, 12.56], [1.34, 1.16, 13.29], [4.02, 6.37, 13.42], [4.02, 9.66, 14.21], [4.02, 3.38, 15.25], [1.34, 7.03, 15.69], [1.34, 0.76, 16.73], [1.34, 4.05, 17.52], [4.02, 9.26, 17.65], [4.02, 5.97, 18.45], [4.02, 1.82, 19.48], [1.34, 8.59, 19.92], [1.34, 4.45, 20.96], [1.34, 1.16, 21.76], [4.02, 6.37, 21.89], [3.94, 9.67, 22.76], [4.12, 3.35, 23.51], [1.31, 7.0, 24.18], [2.27, 0.7, 25.61], [1.43, 4.04, 25.53], [3.41, 9.21, 26.64], [3.81, 5.84, 27.09], [4.95, 2.33, 27.72], [1.35, 17.67, 7.48], [1.33, 11.46, 7.82], [1.34, 14.51, 9.14], [4.01, 19.64, 8.89], [4.02, 16.28, 10.02], [4.02, 12.26, 10.83], [1.34, 19.07, 11.38], [1.34, 14.85, 12.56], [1.34, 11.57, 13.29], [4.02, 16.78, 13.42], [4.02, 20.07, 14.21], [4.02, 13.8, 15.25], [1.34, 17.45, 15.69], [1.34, 11.17, 16.73], [1.34, 14.46, 17.52], [4.02, 19.67, 17.65], [4.02, 16.38, 18.45], [4.02, 12.24, 19.48], [1.34, 19.01, 19.92], [1.34, 14.86, 20.96], [1.34, 11.57, 21.76], [4.02, 16.78, 21.89], [4.09, 20.1, 22.64], [3.89, 13.74, 23.54], [1.31, 17.44, 24.07], [0.8, 11.08, 25.5], [1.17, 14.55, 25.51], [5.22, 19.58, 26.86], [4.09, 16.4, 26.97], [3.11, 12.9, 27.61], [1.34, 0.42, 52.28], [0.01, 12.31, 52.99], [4.43, 14.06, 51.9], [0.16, 15.97, 52.27], [4.41, 17.81, 51.28], [0.01, 20.11, 51.08], [3.93, 1.4, 50.96], [2.64, 13.89, 50.53], [1.16, 15.75, 50.24], [2.48, 17.71, 49.72], [1.42, 19.75, 49.25], [2.67, 0.82, 48.85], [4.0, 13.33, 48.54], [0.15, 15.32, 48.18], [4.01, 17.27, 47.78], [5.3, 19.41, 47.48], [4.03, 0.47, 47.02], [2.47, 12.9, 46.63], [1.35, 14.91, 46.23], [2.63, 16.8, 45.78], [1.34, 18.93, 45.48], [2.81, 0.09, 45.1], [4.01, 12.5, 44.72], [5.3, 14.63, 44.42], [4.03, 16.52, 43.96], [5.15, 18.53, 43.57], [4.02, 20.55, 43.17], [2.63, 12.02, 42.71], [1.34, 14.15, 42.42], [2.81, 16.14, 42.04], [1.34, 18.13, 41.66], [2.63, 20.27, 41.36], [1.35, 1.33, 40.89], [5.15, 13.76, 40.51], [4.02, 15.77, 40.11], [5.31, 17.66, 39.65], [4.01, 19.79, 39.35], [0.13, 0.95, 38.97], [1.34, 13.35, 38.59], [2.63, 15.49, 38.3], [1.35, 17.38, 37.83], [2.47, 19.39, 37.44], [1.35, 0.57, 37.05], [5.31, 12.88, 36.59], [4.01, 15.01, 36.29], [0.13, 17.0, 35.91], [4.01, 18.99, 35.53], [5.3, 0.3, 35.23], [1.35, 12.6, 34.77], [2.47, 14.58, 34.4], [1.3, 16.55, 33.95], [2.52, 18.49, 33.58], [1.18, 20.58, 33.11], [0.18, 12.07, 32.88], [4.07, 14.0, 32.55], [5.02, 16.32, 32.29], [3.66, 18.12, 31.61], [5.01, 19.97, 31.24], [3.46, 0.7, 30.96], [2.47, 13.79, 30.71], [1.73, 16.09, 31.02], [2.55, 17.84, 29.6], [0.97, 19.8, 29.02], [2.28, 0.99, 29.13], [4.02, 10.84, 52.28], [2.69, 1.89, 52.99], [1.75, 3.65, 51.9], [2.84, 5.56, 52.27], [1.73, 7.39, 51.28], [2.69, 9.7, 51.08], [1.25, 11.82, 50.96], [5.31, 3.47, 50.53], [3.84, 5.33, 50.24], [5.16, 7.3, 49.72], [4.1, 9.33, 49.25], [-0.01, 11.24, 48.85], [1.33, 2.91, 48.54], [2.82, 4.9, 48.18], [1.34, 6.86, 47.78], [2.63, 8.99, 47.48], [1.35, 10.89, 47.02], [5.15, 2.48, 46.63], [4.02, 4.49, 46.23], [5.31, 6.38, 45.78], [4.01, 8.52, 45.48], [0.13, 10.51, 45.1], [1.34, 2.08, 44.72], [2.63, 4.21, 44.42], [1.35, 6.11, 43.96], [2.47, 8.12, 43.57], [1.35, 10.13, 43.17], [5.31, 1.61, 42.71], [4.01, 3.74, 42.42], [0.13, 5.73, 42.04], [4.01, 7.72, 41.66], [5.3, 9.85, 41.36], [4.03, 11.75, 40.89], [2.47, 3.34, 40.51], [1.35, 5.35, 40.11], [2.63, 7.24, 39.65], [1.34, 9.38, 39.35], [2.81, 11.37, 38.97], [4.01, 2.94, 38.59], [5.3, 5.07, 38.3], [4.03, 6.97, 37.83], [5.15, 8.98, 37.44], [4.02, 10.99, 37.05], [2.63, 2.46, 36.59], [1.34, 4.6, 36.29], [2.81, 6.59, 35.91], [1.34, 8.58, 35.53], [2.63, 10.71, 35.23], [4.03, 2.19, 34.77], [5.18, 4.17, 34.37], [4.05, 6.17, 33.98], [5.31, 8.1, 33.52], [3.93, 10.17, 33.15], [2.79, 1.67, 32.89], [1.44, 3.68, 32.46], [2.45, 6.02, 32.29], [1.26, 7.94, 31.57], [2.63, 9.76, 31.1], [1.31, 11.67, 30.93], [5.13, 3.63, 30.69], [4.57, 5.94, 31.1], [0.23, 7.49, 29.56], [4.19, 9.54, 28.95], [0.34, 11.43, 28.94]], "largest_force_eV_per_A": 0.024}, "notes_on_the_results": {"warnings": ["The joined cell has rearranged, moving an atom of S in Cs₂S by 1.4 Å, and another search could end elsewhere."]}, "run_times": ["structure search with the learned potential PET-MAD and D3 (188 atoms): 693 s on 16 vCPUs (AMD EPYC).", "r²SCAN+rVV10 potentials and edges of a bulk crystal in our DFT code, 2 runs (8 to 12 atoms): 5 to 11 s each on 16 vCPUs (AMD EPYC).", "HSE06 band edges of a bulk crystal in our DFT code, 2 runs (8 to 12 atoms): 7 to 9 s each on 16 vCPUs (AMD EPYC).", "r²SCAN+rVV10 relaxation of a slab in our DFT code, 3 runs (188 atoms): 654 to 1,062 s each on 60 vCPUs (AMD EPYC, Intel Xeon).", "r²SCAN+rVV10 single point of a slab in our DFT code, 3 runs (188 atoms): 250 to 311 s each on 60 vCPUs (Intel Xeon).", "r²SCAN+rVV10 relaxation of a slab in our DFT code, 4 runs (60 to 128 atoms): 104 to 341 s each on 16 vCPUs (AMD EPYC).", "r²SCAN+rVV10 single point of a slab in our DFT code, 4 runs (60 to 128 atoms): 69 to 186 s each on 16 vCPUs (AMD EPYC, Intel Xeon)."]}